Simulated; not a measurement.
{"material": "Pm-3m FeNi₃(111) on R-3m Ge₄As₂Te₇(0001)", "family": "metals on semiconductors and insulators", "design": {"substrate": "Ge4As2Te7", "film": "FeNi3", "fit": 1}, "method": "One abrupt interface between two stoichiometric slabs in vacuum, at 0 K, with the film strained to the substrate. Indices are on the axes of each space group's standard setting. Each crystal was relaxed beforehand in r²SCAN+rVV10 in VASP. The learned potential PET-MAD ranked its faces and endings, and with D3 chose the arrangement, and but for magnetic metals and some other magnets set the film's thinning and inner displacements and each slab's far face, which DFT holds as they are. r²SCAN+rVV10 in our DFT code (PAW, 480 eV, dipole correction) relaxed up to 6 Å on each side of the interface, and the same atoms of each slab alone, for up to three pairs of endings. The values are those of the pair with the highest work of separation less the cost of its two cuts, which is the potential's less what the bare slabs gain in DFT. Band edges are those of the unstrained bulk crystals in HSE06, plus any spin–orbit shift, lined up by the atoms' potentials in each slab's middle, and followed to the interface along any field there. The spin–orbit shifts of Ge₄As₂Te₇ are HSE06's own, on that build. They're how far the whole zone's edges move, against the mean potential, when the coupling is turned on.", "check_against_measurements": {"summary": "The barriers were compared with published measurements on 249 pairs, whatever face was measured and with a pair's two barriers related by its measured gap, and were 0.45 eV off for electrons and 0.53 for holes (root mean square), with the largest misses on wide gaps. Their differences between two substrates under one metal beat predicting none, though for electrons only narrowly without the gaps of over 5 eV, but those between two metals on one substrate didn't: they were 0.44 eV off against 0.38, though 70% of those measured at 0.2 eV or more had the right sign. The works were compared with those of 62 pairs, mostly from liquid drops on ceramics or glass and then raised by 28% (the median by which the solid metals' calculated surface energies exceed their liquids' measured surface tensions), and were 0.76 J/m² too high on average, most of all on nitrides, SiC and diamond, and their differences were worse than predicting none (1.04 against 0.54 J/m²). The dipole is unchecked. Where two metals' barriers were calculated to differ by 0.65 eV or more, the measured difference was typically a third of that, so a ranking of metals is the calculation's, and may not hold in real contacts. The 25 electron barriers that were calculated at 0.6 eV or less, with 1.5 eV or more for holes, were 0.5 eV too low on average. About a fifth of the library was added after this comparison: most of its magnets, ordered alloys and semimetals, every crystal of over 24 atoms, and those with Pr, Nd or a noble gas. Eleven electron barriers with those metals, seven of them Cr's, were then 0.77 eV off, or 0.43 without Cr on BN, which was 2.2 eV too low. Three more were stopped unfinished.", "properties": {"electron barrier": {"bar": "missed, with an error in a change of substrate of 0.63 eV, against a bar of 0.40 and 1.31 for predicting no change", "least_change_taken_as_resolved": "0.65 eV"}, "hole barrier": {"bar": "missed, with an error in a change of substrate of 0.80 eV, against a bar of 0.40 and 1.71 for predicting no change", "least_change_taken_as_resolved": "0.8 eV"}}, "failed": {"a barrier's change between two metals on one substrate": "an error of 0.44 eV, against a bar of 0.40 and 0.38 for predicting no change", "work of separation": "an error in a change of 1.04 J/m², against a bar of 0.45 and 0.54 for predicting no change"}}, "known_limit": "Against measurements of liquid metals on crystals with a gap, this method's works of separation did worse than predicting no change. They are those of ideal, clean faces, and can be many times the measured ones, above all on diamond, SiC and nitrides. Our DFT code often warns that a k-mesh, which is shifted off Γ, lacks the crystal's symmetry. For 107 bulk crystals with that warning, the HSE06 gaps were within 0.1 eV of VASP's. Its effect on the slabs is untested.", "warnings": ["Nothing tests how far the two crystals would react in time, or whether this interface could be grown. Other faces, endings or oxygen contents can give very different values."], "caution": "Some of these results are doubtful; see the notes after them.", "substrate": {"formula": "Ge4As2Te7", "space_group": "R-3m", "lattice_lengths_A": [4.142, 4.142, 70.963], "face": "(0001)", "cells_in_the_ending": 1, "outer_planes_before_relaxing": "Te, As at 1.5 Å", "on_the_relaxed_bare_face": "each element's outermost atom lies at a depth of 0.0 Å for Te, 1.5 Å for As and 5.1 Å for Ge", "hse06_gap_eV": 0.12, "r2scan_rvv10_gap_without_spin_orbit_coupling_eV": 0.11, "spin_orbit_coupling_included": true, "bare_ionisation_energy_eV": 4.48, "bare_electron_affinity_eV": 4.36}, "film": {"formula": "FeNi3", "space_group": "Pm-3m", "lattice_lengths_A": [3.505, 3.505, 3.505], "face": "(111)", "cells_in_the_ending": 1, "outer_planes_before_relaxing": "FeNi₃, FeNi₃ at 2.0 Å", "on_the_relaxed_bare_face": "each element's outermost atom lies at a depth of 0.0 Å for Fe and 0.0 Å for Ni", "note": "The lattice lengths are the unstrained crystal's, and the bare levels the strained film's.", "bare_work_function_eV": 5.26}, "fit": "3 cells of FeNi₃(111) on 4 of Ge₄As₂Te₇(0001), with [11-2] along [1-210], in 59.4 Å² and 124 atoms; the film is strained by −3.5% and −3.5% in the plane and +3.8% along its normal", "values": {"electron_barrier_eV": 0.03, "hole_barrier_eV": 0.09, "work_of_separation_J_per_m2": 1.59, "shortest_distance_across_A": 2.57, "interface_dipole_eV": 0.87}, "standard_errors": {"electron_barrier_eV": 0.2, "hole_barrier_eV": 0.2, "interface_dipole_eV": 0.2}, "definitions": {"electron_barrier_eV": "The substrate's conduction edge less the Fermi level.", "hole_barrier_eV": "The Fermi level less the substrate's valence edge.", "work_of_separation_J_per_m2": "The energy to part the interface into two relaxed slabs, with the film still strained.", "shortest_distance_across_A": "The shortest distance between an atom of the substrate and one of the film.", "interface_dipole_eV": "How far joining raises the film's levels against the substrate's, from where a common vacuum level puts them.", "standard_errors": "Rough allowances for tied endings, a field in a slab, charge in r²SCAN's bands or a semimetal's gap on the k-mesh. They aren't statistical, and leave out the method's own error."}, "search": ["the learned potential PET-MAD, with D3's dispersion, relaxed 32 placings, and has a work of separation of 1.76 J/m² for this one", "Ge₄As₂Te₇ ends, before relaxing and in one cell of its face, in Te, As at 1.5 Å", "FeNi₃ ends, before relaxing and in one cell of its face, in FeNi₃, FeNi₃ at 2.0 Å", "the potential has no spin, and was given Cr in place of Fe", "in the search, ferromagnetic FeNi₃ kept its bulk's structure throughout"], "other_endings": [], "bonding": "shortest distance across 2.57 Å (Ni–Te, the film's atom first); contacts within 1.17 times their covalent radii and 0.7 Å of both atoms' shortest: Ni–Te 15.1 per nm² at 2.57–2.63 Å, Fe–Te 5.0 per nm² at 2.67 Å", "structure": {"cell_A": [[8.285, 0.0, 0.0], [-4.142, 7.175, 0.0], [0.0, 0.0, 48.0]], "symbols": "Te As Te Ge Te Ge Te Ge Te Ge Te As Te Te As Te Ge Te Ge Te Ge Te Ge Te As Te Te As Te Ge Te Ge Te Ge Te Ge Te As Te Te As Te Ge Te Ge Te Ge Te Ge Te As Te Fe Ni Ni Ni Fe Ni Ni Ni Fe Ni Ni Ni Fe Ni Ni Ni Fe Ni Ni Ni Fe Ni Ni Ni Fe Ni Ni Ni Fe Ni Ni Ni Fe Ni Ni Ni Fe Ni Ni Ni Fe Ni Ni Ni Fe Ni Ni Ni Fe Ni Ni Ni Fe Ni Ni Ni Fe Ni Ni Ni Fe Ni Ni Ni Fe Ni Ni Ni Fe Ni Ni Ni", "substrate_atoms": 52, "positions_from_the_learned_potential_A": [[4.14, 0.0, 7.3], [0.0, 2.39, 8.83], [2.08, 1.2, 10.67], [0.0, 0.0, 12.33], [0.0, 2.39, 14.13], [2.07, 1.2, 15.84], [0.0, 0.0, 17.6], [0.0, 2.39, 19.36], [2.07, 1.2, 21.08], [2.07, 3.59, 22.87], [-0.01, 2.39, 24.57], [2.04, 1.11, 26.27], [6.18, 3.57, 27.97], [2.07, 3.59, 7.3], [-2.07, 5.98, 8.83], [0.0, 4.78, 10.67], [-2.07, 3.59, 12.33], [-2.07, 5.98, 14.13], [0.0, 4.78, 15.84], [-2.07, 3.59, 17.6], [-2.07, 5.98, 19.36], [-0.0, 4.78, 21.08], [-0.0, 7.17, 22.87], [-2.08, 6.02, 24.58], [0.08, 4.79, 26.27], [-4.11, 7.16, 27.97], [0.0, 0.0, 7.3], [4.14, 2.39, 8.83], [6.22, 1.2, 10.67], [4.14, 0.0, 12.33], [4.14, 2.39, 14.13], [6.21, 1.2, 15.84], [4.14, -0.0, 17.6], [4.14, 2.39, 19.36], [6.21, 1.2, 21.08], [6.21, 3.59, 22.87], [4.17, 2.38, 24.58], [6.16, 1.26, 26.27], [2.07, 3.63, 27.97], [-2.07, 3.59, 7.3], [2.07, 5.98, 8.83], [4.15, 4.78, 10.67], [2.07, 3.59, 12.33], [2.07, 5.98, 14.13], [4.14, 4.78, 15.84], [2.07, 3.59, 17.6], [2.07, 5.98, 19.36], [4.14, 4.78, 21.08], [4.14, 7.17, 22.87], [2.04, 5.96, 24.58], [4.14, 4.78, 26.39], [4.14, 0.0, 28.03], [2.77, 2.39, 40.7], [0.7, 5.98, 40.7], [4.84, 1.19, 40.7], [-1.37, 7.17, 40.7], [0.01, 7.17, 38.6], [2.08, 3.59, 38.6], [2.08, 1.19, 38.6], [4.15, 2.39, 38.6], [5.53, 2.39, 36.5], [3.46, 1.19, 36.5], [3.46, 3.59, 36.5], [1.39, 7.17, 36.5], [2.77, 2.39, 34.4], [0.7, 5.98, 34.4], [4.84, 1.19, 34.4], [-1.37, 7.17, 34.4], [0.01, 7.17, 32.3], [2.08, 3.59, 32.3], [2.08, 1.19, 32.3], [4.15, 2.39, 32.3], [5.53, 2.39, 30.2], [3.46, 1.19, 30.2], [-0.68, 5.98, 30.2], [1.39, 7.17, 30.2], [-1.37, 4.78, 40.7], [0.7, 1.19, 40.7], [0.7, 3.59, 40.7], [-1.37, 2.39, 40.7], [0.01, 2.39, 38.6], [-2.06, 5.98, 38.6], [-2.06, 3.59, 38.6], [0.01, 4.78, 38.6], [1.39, 4.78, 36.5], [-0.68, 3.59, 36.5], [-0.68, 5.98, 36.5], [1.39, 2.39, 36.5], [-1.37, 4.78, 34.4], [0.7, 1.19, 34.4], [0.7, 3.59, 34.4], [-1.37, 2.39, 34.4], [0.01, 2.39, 32.3], [-2.06, 5.98, 32.3], [-2.06, 3.59, 32.3], [0.01, 4.78, 32.3], [1.39, 4.78, 30.2], [-0.68, 3.59, 30.2], [-0.68, 1.19, 30.2], [1.39, 2.39, 30.2], [2.77, 7.17, 40.7], [4.84, 3.59, 40.7], [-3.44, 5.98, 40.7], [2.77, 4.78, 40.7], [4.15, 4.78, 38.6], [6.22, 1.19, 38.6], [2.08, 5.98, 38.6], [-4.13, 7.17, 38.6], [-2.75, 7.17, 36.5], [3.46, 5.98, 36.5], [-0.68, 1.19, 36.5], [-2.75, 4.78, 36.5], [2.77, 7.17, 34.4], [4.84, 3.59, 34.4], [-3.44, 5.98, 34.4], [2.77, 4.78, 34.4], [4.15, 4.78, 32.3], [6.22, 1.19, 32.3], [2.08, 5.98, 32.3], [-4.13, 7.17, 32.3], [-2.75, 7.17, 30.2], [3.46, 5.98, 30.2], [3.46, 3.59, 30.2], [-2.75, 4.78, 30.2]], "relaxed_positions_A": [[4.14, 0.0, 7.3], [0.0, 2.39, 8.83], [2.08, 1.2, 10.67], [0.0, 0.0, 12.33], [0.0, 2.39, 14.13], [2.07, 1.2, 15.84], [0.0, 0.0, 17.6], [0.0, 2.39, 19.36], [2.07, 1.2, 21.08], [2.07, 3.59, 22.87], [0.03, 2.38, 24.57], [2.02, 1.14, 26.36], [6.25, 3.65, 27.99], [2.07, 3.59, 7.3], [-2.07, 5.98, 8.83], [0.0, 4.78, 10.67], [-2.07, 3.59, 12.33], [-2.07, 5.98, 14.13], [0.0, 4.78, 15.84], [-2.07, 3.59, 17.6], [-2.07, 5.98, 19.36], [0.0, 4.78, 21.08], [0.0, 7.17, 22.87], [-2.03, 5.97, 24.57], [0.04, 4.82, 26.33], [-4.21, 7.15, 28.0], [0.0, 0.0, 7.3], [4.14, 2.39, 8.83], [6.22, 1.2, 10.67], [4.14, 0.0, 12.33], [4.14, 2.39, 14.13], [6.21, 1.2, 15.84], [4.14, 0.0, 17.6], [4.14, 2.39, 19.36], [6.21, 1.2, 21.08], [6.21, 3.59, 22.87], [4.17, 2.37, 24.56], [6.13, 1.26, 26.32], [2.14, 3.52, 28.0], [-2.07, 3.59, 7.3], [2.07, 5.98, 8.83], [4.15, 4.78, 10.67], [2.07, 3.59, 12.33], [2.07, 5.98, 14.13], [4.14, 4.78, 15.84], [2.07, 3.59, 17.6], [2.07, 5.98, 19.36], [4.14, 4.78, 21.08], [4.14, 7.17, 22.87], [2.09, 5.97, 24.55], [4.13, 4.8, 26.4], [4.16, -0.0, 28.08], [2.76, 2.38, 40.61], [0.69, 5.96, 40.61], [4.84, 1.18, 40.61], [-1.38, 7.16, 40.61], [0.0, 7.16, 38.51], [2.07, 3.57, 38.51], [2.07, 1.18, 38.51], [4.15, 2.38, 38.51], [5.53, 2.38, 36.41], [3.46, 1.18, 36.41], [3.46, 3.57, 36.41], [1.38, 7.16, 36.41], [2.77, 2.38, 34.36], [0.7, 5.97, 34.35], [4.84, 1.19, 34.35], [-1.37, 7.17, 34.35], [0.01, 7.17, 32.27], [2.08, 3.59, 32.31], [2.08, 1.2, 32.29], [4.15, 2.39, 32.29], [5.53, 2.39, 30.23], [3.46, 1.2, 30.24], [-0.68, 5.97, 30.24], [1.4, 7.17, 30.25], [-1.38, 4.77, 40.61], [0.69, 1.18, 40.61], [0.69, 3.57, 40.61], [-1.38, 2.38, 40.61], [0.0, 2.38, 38.51], [-2.07, 5.96, 38.51], [-2.07, 3.57, 38.51], [0.0, 4.77, 38.51], [1.38, 4.77, 36.41], [-0.69, 3.57, 36.41], [-0.69, 5.96, 36.41], [1.38, 2.38, 36.41], [-1.37, 4.78, 34.36], [0.7, 1.19, 34.35], [0.7, 3.58, 34.35], [-1.37, 2.38, 34.35], [0.01, 2.39, 32.26], [-2.06, 5.98, 32.29], [-2.06, 3.59, 32.32], [0.01, 4.78, 32.29], [1.39, 4.79, 30.23], [-0.68, 3.58, 30.24], [-0.67, 1.19, 30.24], [1.39, 2.4, 30.25], [2.76, 7.16, 40.61], [4.84, 3.57, 40.61], [-3.45, 5.96, 40.61], [2.76, 4.77, 40.61], [4.15, 4.77, 38.51], [6.22, 1.18, 38.51], [2.07, 5.96, 38.51], [-4.14, 7.16, 38.51], [-2.76, 7.16, 36.41], [3.46, 5.96, 36.41], [-0.69, 1.18, 36.41], [-2.76, 4.77, 36.41], [2.77, 7.17, 34.36], [4.84, 3.58, 34.35], [-3.44, 5.97, 34.35], [2.77, 4.78, 34.35], [4.15, 4.78, 32.25], [6.23, 1.2, 32.29], [2.08, 5.97, 32.3], [-4.13, 7.17, 32.31], [-2.74, 7.17, 30.23], [3.46, 5.99, 30.25], [3.46, 3.58, 30.24], [-2.74, 4.78, 30.24]], "largest_force_eV_per_A": 0.07}, "notes_on_the_results": {"warnings": ["Spin–orbit coupling may close or invert Ge₄As₂Te₇'s gap, so its edges may be out by a few tenths of an eV.", "The Fermi level has reached r²SCAN's own conduction band, whose carriers hold it back, so the barriers are less sure. The edges are read just behind the relaxed atoms.", "The comparison with measurements had no search of the whole zone, and took every spin–orbit shift from r²SCAN, so it doesn't test how the edges of Ge₄As₂Te₇ are found here."]}, "run_times": ["structure search with the learned potential PET-MAD and D3 (124 atoms): 146 s on 16 vCPUs (AMD EPYC).", "r²SCAN+rVV10 potentials and edges of a bulk crystal in our DFT code (13 atoms): 8 s on 16 vCPUs (AMD EPYC).", "HSE06 band edges of a bulk crystal in our DFT code (13 atoms): 43 s on 16 vCPUs (AMD EPYC).", "r²SCAN+rVV10 relaxation of a slab in our DFT code, 3 runs (52 to 124 atoms): 36 to 534 s each on 16 vCPUs (AMD EPYC).", "r²SCAN+rVV10 single point of a slab in our DFT code (124 atoms): 388 s on 60 vCPUs (AMD EPYC).", "r²SCAN+rVV10 single point of a slab in our DFT code, 2 runs (52 to 72 atoms): 33 to 182 s each on 16 vCPUs (AMD EPYC).", "HSE06 band edges of Ge₄As₂Te₇, at listed points and over the zone, in our DFT code (13 atoms): 103 s on 16 vCPUs (AMD EPYC).", "HSE06 band edges of Ge₄As₂Te₇ over the zone, without and with spin–orbit coupling, each started from r²SCAN, in our DFT code (13 atoms): 436 s on 16 vCPUs (Intel Xeon)."]}